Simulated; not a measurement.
{"series": "Sn clusters on monolayer h-BN", "what_changes": "the number of atoms", "about": "These values are gathered from the members' own records, and the series may have further members that aren't given here. A pair of members is compared in the methods that have both. The methods disagree on it if two put it in opposite orders, each by more than any stated margin, and it's otherwise too close to tell if one is within that margin. Signs are counted likewise. A percentage is null where the mean size is within the margin. Agreement between methods doesn't show that they're right.", "quantities": [{"quantity": "binding of the last atom, against a lone adatom, in eV", "methods_and_checks": ["Slab DFT in our DFT code, on the lowest flat and heaped clusters that a search with learned potentials and DFT found. Each semilocal method relaxed those, and any hybrid's or VASP's values are single points. A positive binding is a gain. One that breaks or much stretches a bond of the slab counts as reacted, and is used only where no other was found, or where most clusters react. A cluster is heaped if an atom sits on top of others, or stands over 1.2 Å above one and clearly further from the slab, so an upright one counts. Any other is called flat, and can be tilted, puckered or even three-dimensional. Either may be a saddle. This method missed our own marks against measurements. In r²SCAN+rVV10, dimers' binding on metals had a median error of 47% (0.09 eV; always guessing the measured median gives 34%), too strong in 6 of 14, with the right sign in 10 of 11 changes over 0.1 eV. Lone atoms' binding, nearly all on metals, had a median error of 26% (0.53 eV; always guessing the measured median gives 15%), too strong in 21 of 26, with the right sign in 48 of 62 changes over 0.1 eV. Whether the flat cluster of six is the lower gave the observed wetting in 50 of 59 pairs, and wrongly said 'wets' in 9 and 'does not wet' in 0, while guessing that metals alone are wetted gets 50. No nitride, silica or passivated face was among these. The search can miss a form's lowest cluster, and the slab, its mesh or a sheet's cell can be too small. A search of twice the effort from another seed, on 25 random pairs whose surface mostly stays intact, ended over 0.1 eV lower for 8 of 129 structures and as much higher for 1 (by at most 1.2 eV, or 11% of that one's binding against free atoms). It found 6 forms that the first hadn't, and missed 3. With a denser mesh (and a metal one layer thicker) or a wider sheet, the binding per atom of 12 clusters of four against free atoms moved by at most 0.09 eV (2%). Heaped less flat moved by at most 0.11 eV (10% of its mean size), but for one case whose new search missed the lowest heap, by 2.0 eV."], "members": [{"member": "2 atoms", "note": "Its own record lists doubts.", "r²SCAN+rVV10": 1.84, "PBEsol": 2.03, "rev-vdW-DF2": 1.97, "HSE06+D3(BJ)": 1.88}, {"member": "3 atoms", "note": "Its own record lists doubts.", "r²SCAN+rVV10": 2.62, "PBEsol": 2.81, "rev-vdW-DF2": 2.58}, {"member": "4 atoms", "note": "Its own record lists doubts.", "r²SCAN+rVV10": 3.19, "PBEsol": 3.51, "rev-vdW-DF2": 3.25}, {"member": "5 atoms", "note": "Its own record lists doubts.", "r²SCAN+rVV10": 2.54, "PBEsol": 2.93, "rev-vdW-DF2": 2.5}, {"member": "6 atoms", "note": "Its own record lists doubts.", "r²SCAN+rVV10": 3.13, "PBEsol": 3.39, "rev-vdW-DF2": 3.05}], "agreement": {"margin": 0.05, "all methods": {"on_each_member's_sign": {"agree": 5, "disagree": 0}, "on_each_pair's_order": {"agree": 9, "disagree": 1}}, "PBEsol against r²SCAN+rVV10": {"on_each_member's_sign": {"agree": 5, "disagree": 0}, "on_each_pair's_order": {"agree": 9, "disagree": 1}, "mean_difference": 0.27, "mean_absolute_difference_as_percent_of_the_mean_size": 10.1, "mean_absolute_difference_in_changes_between_members_as_percent_of_their_mean_size": 16.1}, "rev-vdW-DF2 against r²SCAN+rVV10": {"on_each_member's_sign": {"agree": 5, "disagree": 0}, "on_each_pair's_order": {"agree": 10, "disagree": 0}, "mean_difference": 0.006, "mean_absolute_difference_as_percent_of_the_mean_size": 2.6, "mean_absolute_difference_in_changes_between_members_as_percent_of_their_mean_size": 15.8}}}, {"quantity": "heaped less flat, for the whole cluster (positive if flat is lower), in eV", "methods_and_checks": ["Slab DFT in our DFT code, on the lowest flat and heaped clusters that a search with learned potentials and DFT found. Each semilocal method relaxed those, and any hybrid's or VASP's values are single points. A positive binding is a gain. One that breaks or much stretches a bond of the slab counts as reacted, and is used only where no other was found, or where most clusters react. A cluster is heaped if an atom sits on top of others, or stands over 1.2 Å above one and clearly further from the slab, so an upright one counts. Any other is called flat, and can be tilted, puckered or even three-dimensional. Either may be a saddle. This method missed our own marks against measurements. In r²SCAN+rVV10, dimers' binding on metals had a median error of 47% (0.09 eV; always guessing the measured median gives 34%), too strong in 6 of 14, with the right sign in 10 of 11 changes over 0.1 eV. Lone atoms' binding, nearly all on metals, had a median error of 26% (0.53 eV; always guessing the measured median gives 15%), too strong in 21 of 26, with the right sign in 48 of 62 changes over 0.1 eV. Whether the flat cluster of six is the lower gave the observed wetting in 50 of 59 pairs, and wrongly said 'wets' in 9 and 'does not wet' in 0, while guessing that metals alone are wetted gets 50. No nitride, silica or passivated face was among these. The search can miss a form's lowest cluster, and the slab, its mesh or a sheet's cell can be too small. A search of twice the effort from another seed, on 25 random pairs whose surface mostly stays intact, ended over 0.1 eV lower for 8 of 129 structures and as much higher for 1 (by at most 1.2 eV, or 11% of that one's binding against free atoms). It found 6 forms that the first hadn't, and missed 3. With a denser mesh (and a metal one layer thicker) or a wider sheet, the binding per atom of 12 clusters of four against free atoms moved by at most 0.09 eV (2%). Heaped less flat moved by at most 0.11 eV (10% of its mean size), but for one case whose new search missed the lowest heap, by 2.0 eV."], "members": [{"member": "3 atoms", "note": "Its own record lists doubts.", "r²SCAN+rVV10": 0.1, "PBEsol": 0.03, "rev-vdW-DF2": 0.1}, {"member": "4 atoms", "note": "Its own record lists doubts.", "r²SCAN+rVV10": 0.39, "PBEsol": 0.19, "rev-vdW-DF2": 0.34, "HSE06+D3(BJ)": 0.5}, {"member": "5 atoms", "note": "Its own record lists doubts.", "r²SCAN+rVV10": -0.79, "PBEsol": -1.06, "rev-vdW-DF2": -0.86}, {"member": "6 atoms", "note": "Its own record lists doubts.", "r²SCAN+rVV10": -1.4, "PBEsol": -1.61, "rev-vdW-DF2": -1.28, "HSE06+D3(BJ)": -1.23}], "agreement": {"margin": 0.05, "all methods": {"on_each_member's_sign": {"agree": 3, "disagree": 0, "too_close_to_tell": 1}, "on_each_pair's_order": {"agree": 6, "disagree": 0}}, "PBEsol against r²SCAN+rVV10": {"on_each_member's_sign": {"agree": 3, "disagree": 0, "too_close_to_tell": 1}, "on_each_pair's_order": {"agree": 6, "disagree": 0}, "mean_difference": -0.188, "mean_absolute_difference_as_percent_of_the_mean_size": 28.0, "mean_absolute_difference_in_changes_between_members_as_percent_of_their_mean_size": 9.7}, "rev-vdW-DF2 against r²SCAN+rVV10": {"on_each_member's_sign": {"agree": 4, "disagree": 0}, "on_each_pair's_order": {"agree": 6, "disagree": 0}, "mean_difference": 0.0, "mean_absolute_difference_as_percent_of_the_mean_size": 9.0, "mean_absolute_difference_in_changes_between_members_as_percent_of_their_mean_size": 9.9}, "HSE06+D3(BJ) against r²SCAN+rVV10": {"on_each_member's_sign": {"agree": 2, "disagree": 0}, "on_each_pair's_order": {"agree": 1, "disagree": 0}, "mean_difference": 0.14, "mean_absolute_difference_as_percent_of_the_mean_size": 15.6, "mean_absolute_difference_in_changes_between_members_as_percent_of_their_mean_size": 3.4}}}]}